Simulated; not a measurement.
{"material": "P6₃/m AcBr₃(10-10) on Cmce FeSi₂(010)", "family": "junctions of semiconductors and insulators", "design": {"substrate": "FeSi2", "film": "AcBr3", "fit": 1}, "method": "One abrupt interface between two stoichiometric slabs in vacuum, at 0 K, with the film strained to the substrate. Indices are on the axes of each space group's standard setting. Each crystal was relaxed beforehand in r²SCAN+rVV10 in VASP. The learned potential PET-MAD ranked its faces and endings, and with D3 chose the arrangement, and but for magnetic metals and some other magnets set the film's thinning and inner displacements and each slab's far face, which DFT holds as they are. r²SCAN+rVV10 in our DFT code (PAW, 480 eV, dipole correction) relaxed up to 6 Å on each side of the interface, and the same atoms of each slab alone, for up to three pairs of endings. The values are those of the pair with the highest work of separation less the cost of its two cuts, which is the potential's less what the bare slabs gain in DFT. Band edges are those of the unstrained bulk crystals in HSE06, plus any spin–orbit shift from r²SCAN in VASP, lined up by the atoms' potentials in each slab's middle, and followed to the interface along any field there.", "check_against_measurements": {"summary": "The valence offsets were compared with published measurements on 103 pairs, whatever face was measured, and the conduction offsets on 40, many of them derived from measured gaps. They were 0.91 and 0.93 eV off (root mean square). Half of the valence offsets were within 0.38 eV, but 19 missed by over 1 eV, and the worst by 3.9 eV. Sorted afterwards, those with a face that is said to be made neutral by a partly filled plane, or with a warning of a field, did no better than predicting no change, and those with a gap of over 6 eV were about 1.2 eV off. The work and the dipole are unchecked. About a fifth of the library was added after this comparison: most of its magnets, ordered alloys and semimetals, every crystal of over 24 atoms, and those with Pr, Nd or a noble gas.", "properties": {"valence offset": {"bar": "missed, with a mean error in a change of 0.92 eV, against a bar of 0.35 and 1.76 for predicting no change", "least_change_taken_as_resolved": "0.95 eV"}, "conduction offset": {"bar": "missed, with a mean error in a change of 0.70 eV, against a bar of 0.35 and 1.42 for predicting no change", "least_change_taken_as_resolved": "0.95 eV"}}}, "warnings": ["Nothing tests how far the two crystals would react in time, or whether this interface could be grown. Other faces, endings or oxygen contents can give very different values."], "caution": "Some of these results are doubtful; see the notes after them.", "substrate": {"formula": "FeSi2", "space_group": "Cmce", "lattice_lengths_A": [9.8, 7.695, 7.743], "face": "(010)", "cells_in_the_ending": 1, "outer_planes_before_relaxing": "Si₂, Fe₂ at 0.3 Å, Si₂ at 0.7 Å, Fe₂Si₄ at 2.0 Å (the cut goes through a plane of Si₄, and leaves it partly filled, with Si₂)", "on_the_relaxed_bare_face": "each element's outermost atom lies at a depth of 0.0 Å for Si and 0.3 Å for Fe", "hse06_gap_eV": 1.62, "r2scan_rvv10_gap_without_spin_orbit_coupling_eV": 0.97, "spin_orbit_coupling_included": false, "bare_ionisation_energy_eV": 5.25, "bare_electron_affinity_eV": 3.62}, "film": {"formula": "AcBr3", "space_group": "P6_3/m", "lattice_lengths_A": [8.083, 8.083, 4.706], "face": "(10-10)", "cells_in_the_ending": 1, "outer_planes_before_relaxing": "Br, AcBr at 1.6 Å, Br at 2.1 Å", "on_the_relaxed_bare_face": "each element's outermost atom lies at a depth of 0.0 Å for Br and 1.7 Å for Ac", "note": "The lattice lengths are the unstrained crystal's, and the bare levels the strained film's.", "hse06_gap_eV": 4.93, "r2scan_rvv10_gap_without_spin_orbit_coupling_eV": 4.54, "spin_orbit_coupling_included": true, "bare_ionisation_energy_eV": 7.7, "bare_electron_affinity_eV": 2.77}, "fit": "2 cells of AcBr₃(10-10) on 1 of FeSi₂(010), with [1-210] along [001], in 75.9 Å² and 192 atoms; the film is strained by +4.1% and −4.2% in the plane and −0.5% along its normal", "values": {"valence_offset_eV": -2.43, "conduction_offset_eV": 0.87, "work_of_separation_J_per_m2": 0.37, "shortest_distance_across_A": 2.59, "interface_dipole_eV": 0.02, "alignment": "straddling (type I), with the lower conduction edge in FeSi₂ and the higher valence edge in FeSi₂"}, "standard_errors": {}, "definitions": {"valence_offset_eV": "The film's valence edge less the substrate's.", "conduction_offset_eV": "The film's conduction edge less the substrate's.", "work_of_separation_J_per_m2": "The energy to part the interface into two relaxed slabs, with the film still strained.", "shortest_distance_across_A": "The shortest distance between an atom of the substrate and one of the film.", "interface_dipole_eV": "How far joining raises the film's levels against the substrate's, from where a common vacuum level puts them."}, "search": ["the learned potential PET-MAD, with D3's dispersion, relaxed 32 placings of 2 pairs of endings, and has a work of separation of 0.59 J/m² for this one", "FeSi₂ ends, before relaxing and in one cell of its face, in Si₂, Fe₂ at 0.3 Å, Si₂ at 0.7 Å, Fe₂Si₄ at 2.0 Å (the cut goes through a plane of Si₄, and leaves it partly filled, with Si₂)", "AcBr₃ ends, before relaxing and in one cell of its face, in Br, AcBr at 1.6 Å, Br at 2.1 Å"], "other_endings": ["in the same DFT with FeSi₂ ending in FeSi₂, FeSi₂ at 0.7 Å, Si₄ at 2.0 Å, Fe₄ at 2.4 Å (the cut goes through a plane of Fe₂Si₄, and leaves it partly filled, with FeSi₂), which ranks 0.07 J/m² behind: valence offset −2.77 eV, conduction offset +0.54 eV, dipole −0.36 eV and work of separation 0.30 J/m², with a bare ionisation energy of 5.29 eV for FeSi₂ and Br–Si nearest across (its joined cell's furthest atom, of Br, moved 0.52 Å; less sure, for states deep in a bare slab's gap)"], "bonding": "shortest distance across 2.59 Å (Br–Fe, the film's atom first); contacts within 1.17 times their covalent radii and 0.7 Å of both atoms' shortest: Br–Fe 1.3 per nm² at 2.59 Å, Br–Si 1.3 per nm² at 2.60 Å, Ac–Fe 1.3 per nm² at 3.36 Å, Ac–Si 1.3 per nm² at 3.38 Å", "structure": {"cell_A": [[7.743, 0.0, 0.0], [0.0, 9.8, 0.0], [0.0, 0.0, 57.6]], "symbols": "Si Si Fe Fe Si Si Fe Fe Si Si Si Si Si Si Si Si Fe Fe Si Si Si Si Fe Fe Fe Fe Si Si Si Si Fe Fe Si Si Si Si Si Si Si Si Fe Fe Si Si Si Si Fe Fe Fe Fe Si Si Si Si Fe Fe Si Si Si Si Si Si Si Si Fe Fe Si Si Si Si Fe Fe Fe Fe Si Si Si Si Fe Fe Si Si Si Si Si Si Si Si Fe Fe Si Si Si Si Fe Fe Fe Fe Si Si Si Si Fe Fe Si Si Si Si Si Si Si Si Fe Fe Si Si Si Si Fe Fe Fe Fe Si Si Si Si Fe Fe Si Si Si Si Si Si Si Si Fe Fe Si Si Fe Fe Si Si Br Br Ac Br Br Ac Br Br Br Br Ac Br Br Ac Br Br Br Br Ac Br Br Ac Br Br Br Br Ac Br Br Ac Br Br Br Br Ac Br Br Ac Br Br Br Br Ac Br Br Ac Br Br", "substrate_atoms": 144, "positions_from_the_learned_potential_A": [[1.76, 3.61, 6.66], [2.12, 1.29, 6.67], [7.72, 2.14, 6.97], [3.89, 2.76, 6.98], [5.61, 1.22, 7.23], [6.0, 3.68, 7.23], [1.5, 0.0, 8.41], [2.37, 4.9, 8.41], [3.57, 1.24, 8.62], [0.4, 6.09, 8.63], [3.48, 8.6, 8.62], [0.31, 3.65, 8.61], [4.26, 3.68, 8.97], [7.36, 8.51, 8.9], [4.26, 6.2, 8.89], [7.35, 1.22, 8.97], [6.22, 4.95, 9.24], [5.39, 9.75, 9.24], [2.1, 3.66, 10.35], [1.75, 8.55, 10.36], [2.13, 6.15, 10.35], [1.77, 1.24, 10.35], [7.74, 7.01, 10.71], [0.01, 2.77, 10.72], [3.88, 7.69, 10.72], [3.87, 2.14, 10.72], [5.6, 6.15, 11.05], [5.98, 1.23, 11.03], [5.64, 3.67, 11.03], [6.02, 8.55, 11.05], [1.46, 4.9, 12.2], [2.41, 0.0, 12.2], [3.49, 6.16, 12.43], [0.38, 1.26, 12.43], [3.49, 3.64, 12.43], [0.38, 8.54, 12.43], [4.26, 8.54, 12.8], [7.36, 3.64, 12.8], [4.26, 1.26, 12.8], [7.36, 6.16, 12.8], [6.29, 9.8, 13.05], [5.32, 4.9, 13.05], [2.11, 8.56, 14.2], [1.76, 3.66, 14.2], [2.11, 1.24, 14.2], [1.76, 6.14, 14.2], [0.0, 2.12, 14.54], [0.0, 7.68, 14.54], [3.87, 2.78, 14.54], [3.87, 7.02, 14.54], [5.63, 1.24, 14.88], [5.99, 6.14, 14.88], [5.63, 8.56, 14.88], [5.99, 3.66, 14.88], [1.45, 9.8, 16.02], [2.42, 4.9, 16.02], [3.49, 1.26, 16.28], [0.38, 6.16, 16.28], [3.49, 8.54, 16.28], [0.38, 3.64, 16.28], [4.26, 3.64, 16.64], [7.36, 8.54, 16.64], [4.26, 6.16, 16.64], [7.36, 1.26, 16.64], [6.29, 4.9, 16.9], [5.32, 9.8, 16.9], [2.11, 3.66, 18.04], [1.76, 8.56, 18.04], [2.11, 6.14, 18.04], [1.76, 1.24, 18.04], [0.0, 7.02, 18.39], [0.0, 2.78, 18.39], [3.87, 7.68, 18.39], [3.87, 2.12, 18.39], [5.63, 6.14, 18.73], [5.99, 1.24, 18.73], [5.63, 3.66, 18.73], [5.99, 8.56, 18.73], [1.45, 4.9, 19.87], [2.42, 9.8, 19.87], [3.49, 6.16, 20.13], [0.38, 1.26, 20.13], [3.49, 3.64, 20.13], [0.38, 8.54, 20.13], [4.26, 8.54, 20.49], [7.36, 3.64, 20.49], [4.26, 1.26, 20.49], [7.36, 6.16, 20.49], [6.29, 9.8, 20.75], [5.32, 4.9, 20.75], [2.11, 8.56, 21.89], [1.76, 3.66, 21.89], [2.11, 1.24, 21.89], [1.76, 6.14, 21.89], [0.0, 2.12, 22.23], [0.0, 7.68, 22.23], [3.87, 2.78, 22.23], [3.87, 7.02, 22.23], [5.63, 1.24, 22.58], [5.99, 6.14, 22.58], [5.63, 8.56, 22.58], [5.99, 3.66, 22.58], [1.45, 0.0, 23.72], [2.42, 4.9, 23.72], [3.49, 1.26, 23.98], [0.38, 6.16, 23.98], [3.49, 8.54, 23.98], [0.38, 3.64, 23.98], [4.25, 3.64, 24.32], [7.37, 8.55, 24.33], [4.25, 6.15, 24.32], [7.36, 1.26, 24.33], [6.28, 4.9, 24.57], [5.33, 0.0, 24.57], [2.14, 3.65, 25.72], [1.76, 8.56, 25.74], [2.1, 6.14, 25.73], [1.73, 1.25, 25.73], [0.0, 7.04, 26.05], [0.01, 2.79, 26.05], [3.87, 7.66, 26.03], [3.86, 2.11, 26.05], [5.64, 6.13, 26.4], [6.0, 1.24, 26.41], [5.61, 3.65, 26.41], [5.98, 8.56, 26.39], [1.51, 4.87, 27.52], [2.35, 0.04, 27.54], [3.48, 6.11, 27.78], [0.39, 1.3, 27.9], [3.47, 3.6, 27.88], [0.36, 8.57, 27.8], [4.22, 8.55, 28.09], [7.35, 3.7, 28.14], [4.26, 1.2, 28.15], [7.43, 6.15, 28.15], [6.23, 9.78, 28.35], [5.37, 4.91, 28.34], [2.2, 8.51, 29.41], [1.74, 6.07, 29.54], [7.74, 7.68, 29.82], [3.84, 7.01, 29.78], [5.97, 6.19, 30.08], [5.56, 8.48, 30.05], [7.4, 1.94, 50.94], [4.21, 1.94, 49.55], [6.34, 9.29, 49.17], [1.69, 9.29, 48.88], [7.03, 1.94, 47.19], [2.43, 1.93, 46.93], [4.51, 9.28, 46.6], [1.12, 9.29, 45.27], [3.72, 1.91, 44.05], [0.34, 1.93, 42.61], [2.42, 9.28, 42.37], [5.53, 9.27, 41.97], [3.19, 1.94, 40.38], [6.3, 1.93, 39.99], [0.63, 9.28, 39.74], [4.99, 9.29, 38.3], [7.59, 1.91, 37.09], [4.2, 1.92, 35.89], [6.28, 9.23, 35.41], [1.67, 9.18, 35.03], [7.0, 1.93, 33.55], [2.35, 2.0, 33.43], [4.45, 9.49, 32.77], [0.89, 9.36, 31.52], [7.4, 6.84, 50.94], [4.21, 6.84, 49.55], [6.34, 4.39, 49.17], [1.69, 4.39, 48.88], [7.03, 6.84, 47.19], [2.43, 6.83, 46.93], [4.51, 4.38, 46.6], [1.12, 4.39, 45.27], [3.72, 6.81, 44.05], [0.34, 6.83, 42.61], [2.42, 4.38, 42.37], [5.53, 4.37, 41.97], [3.19, 6.84, 40.38], [6.3, 6.83, 39.99], [0.63, 4.38, 39.74], [4.99, 4.39, 38.3], [7.59, 6.81, 37.09], [4.21, 6.84, 35.52], [6.27, 4.4, 35.42], [1.68, 4.49, 35.12], [7.09, 6.78, 33.43], [2.54, 6.79, 32.65], [4.5, 4.22, 32.78], [1.17, 4.04, 31.44]], "relaxed_positions_A": [[1.76, 3.61, 6.66], [2.12, 1.29, 6.67], [7.72, 2.14, 6.97], [3.89, 2.76, 6.98], [5.61, 1.22, 7.23], [6.0, 3.68, 7.23], [1.5, 0.0, 8.41], [2.37, 4.9, 8.41], [3.57, 1.24, 8.62], [0.4, 6.09, 8.63], [3.48, 8.6, 8.62], [0.31, 3.65, 8.61], [4.26, 3.68, 8.97], [7.36, 8.51, 8.9], [4.26, 6.2, 8.89], [7.35, 1.22, 8.97], [6.22, 4.95, 9.24], [5.39, 9.75, 9.24], [2.1, 3.66, 10.35], [1.75, 8.55, 10.36], [2.13, 6.15, 10.35], [1.77, 1.24, 10.35], [7.74, 7.01, 10.71], [0.01, 2.77, 10.72], [3.88, 7.69, 10.72], [3.87, 2.14, 10.72], [5.6, 6.15, 11.05], [5.98, 1.23, 11.03], [5.64, 3.67, 11.03], [6.02, 8.55, 11.05], [1.46, 4.9, 12.2], [2.41, 0.0, 12.2], [3.49, 6.16, 12.43], [0.38, 1.26, 12.43], [3.49, 3.64, 12.43], [0.38, 8.54, 12.43], [4.26, 8.54, 12.8], [7.36, 3.64, 12.8], [4.26, 1.26, 12.8], [7.36, 6.16, 12.8], [6.29, 9.8, 13.05], [5.32, 4.9, 13.05], [2.11, 8.56, 14.2], [1.76, 3.66, 14.2], [2.11, 1.24, 14.2], [1.76, 6.14, 14.2], [0.0, 2.12, 14.54], [0.0, 7.68, 14.54], [3.87, 2.78, 14.54], [3.87, 7.02, 14.54], [5.63, 1.24, 14.88], [5.99, 6.14, 14.88], [5.63, 8.56, 14.88], [5.99, 3.66, 14.88], [1.45, 9.8, 16.02], [2.42, 4.9, 16.02], [3.49, 1.26, 16.28], [0.38, 6.16, 16.28], [3.49, 8.54, 16.28], [0.38, 3.64, 16.28], [4.26, 3.64, 16.64], [7.36, 8.54, 16.64], [4.26, 6.16, 16.64], [7.36, 1.26, 16.64], [6.29, 4.9, 16.9], [5.32, 9.8, 16.9], [2.11, 3.66, 18.04], [1.76, 8.56, 18.04], [2.11, 6.14, 18.04], [1.76, 1.24, 18.04], [0.0, 7.02, 18.39], [0.0, 2.78, 18.39], [3.87, 7.68, 18.39], [3.87, 2.12, 18.39], [5.63, 6.14, 18.73], [5.99, 1.24, 18.73], [5.63, 3.66, 18.73], [5.99, 8.56, 18.73], [1.45, 4.9, 19.87], [2.42, 9.8, 19.87], [3.49, 6.16, 20.13], [0.38, 1.26, 20.13], [3.49, 3.64, 20.13], [0.38, 8.54, 20.13], [4.26, 8.54, 20.49], [7.36, 3.64, 20.49], [4.26, 1.26, 20.49], [7.36, 6.16, 20.49], [6.29, 9.8, 20.75], [5.32, 4.9, 20.75], [2.11, 8.56, 21.89], [1.76, 3.66, 21.89], [2.11, 1.24, 21.89], [1.76, 6.14, 21.89], [0.0, 2.12, 22.23], [0.0, 7.68, 22.23], [3.87, 2.78, 22.23], [3.87, 7.02, 22.23], [5.63, 1.24, 22.58], [5.99, 6.14, 22.58], [5.63, 8.56, 22.58], [5.99, 3.66, 22.58], [1.45, 0.0, 23.72], [2.42, 4.9, 23.72], [3.49, 1.26, 23.98], [0.38, 6.16, 23.98], [3.49, 8.54, 23.98], [0.38, 3.64, 23.98], [4.26, 3.64, 24.34], [7.36, 8.55, 24.33], [4.26, 6.15, 24.34], [7.36, 1.26, 24.34], [6.28, 4.9, 24.6], [5.33, 0.0, 24.59], [2.13, 3.65, 25.73], [1.76, 8.57, 25.75], [2.11, 6.13, 25.74], [1.74, 1.25, 25.74], [-0.0, 7.03, 26.08], [-0.0, 2.79, 26.08], [3.88, 7.67, 26.07], [3.87, 2.11, 26.08], [5.64, 6.14, 26.44], [6.01, 1.26, 26.43], [5.6, 3.65, 26.44], [6.0, 8.57, 26.41], [1.47, 4.86, 27.53], [2.4, 0.04, 27.56], [3.46, 6.1, 27.8], [0.41, 1.3, 27.89], [3.45, 3.62, 27.88], [0.4, 8.58, 27.84], [4.25, 8.55, 28.12], [7.31, 3.73, 28.16], [4.29, 1.19, 28.17], [7.44, 6.16, 28.19], [6.27, 9.81, 28.41], [5.33, 4.92, 28.43], [2.24, 8.53, 29.46], [1.76, 6.12, 29.54], [7.77, 7.68, 29.86], [3.9, 7.0, 29.78], [6.03, 6.22, 30.14], [5.6, 8.49, 30.11], [7.4, 1.89, 51.14], [4.21, 1.89, 49.75], [6.35, 9.24, 49.37], [1.69, 9.24, 49.08], [7.04, 1.89, 47.39], [2.43, 1.88, 47.13], [4.51, 9.23, 46.8], [1.12, 9.24, 45.47], [3.72, 1.86, 44.25], [0.34, 1.88, 42.81], [2.42, 9.23, 42.57], [5.54, 9.22, 42.17], [3.19, 1.89, 40.59], [6.31, 1.88, 40.19], [0.64, 9.23, 39.94], [4.99, 9.24, 38.51], [7.6, 1.86, 37.29], [4.2, 1.88, 35.99], [6.29, 9.19, 35.63], [1.63, 9.13, 35.17], [7.05, 1.85, 33.73], [2.39, 1.9, 33.51], [4.48, 9.36, 32.98], [1.0, 9.35, 31.59], [7.4, 6.79, 51.14], [4.21, 6.79, 49.75], [6.35, 4.34, 49.37], [1.69, 4.34, 49.08], [7.04, 6.79, 47.39], [2.43, 6.78, 47.13], [4.51, 4.33, 46.8], [1.12, 4.34, 45.47], [3.72, 6.76, 44.25], [0.34, 6.78, 42.81], [2.42, 4.33, 42.57], [5.54, 4.32, 42.17], [3.19, 6.79, 40.59], [6.31, 6.78, 40.19], [0.64, 4.33, 39.94], [4.99, 4.34, 38.51], [7.6, 6.76, 37.29], [4.22, 6.77, 35.65], [6.28, 4.34, 35.61], [1.64, 4.4, 35.22], [7.13, 6.74, 33.59], [2.45, 6.69, 32.8], [4.53, 4.19, 32.93], [1.23, 3.93, 31.55]], "largest_force_eV_per_A": 0.042}, "notes_on_the_results": {"warnings": ["Alone, the slab of FeSi₂ has states deep in its gap, as a face that isn't fully reconstructed does. Its bare levels, the dipole and the work may therefore be far from a real surface's, and so may the line-up where the crystals hardly bond.", "The joined cell has next to no gap in r²SCAN, so the offsets depend on how the states there are filled."]}, "run_times": ["structure search with the learned potential PET-MAD and D3 (192 atoms): 485 s on 16 vCPUs (AMD EPYC).", "r²SCAN+rVV10 potentials and edges of a bulk crystal in our DFT code (24 atoms): 9 s on 16 vCPUs (AMD EPYC).", "HSE06 band edges of a bulk crystal in our DFT code (24 atoms): 19 s on 16 vCPUs (AMD EPYC).", "r²SCAN+rVV10 potentials and edges of a bulk crystal in our DFT code (8 atoms): 7 s on 16 vCPUs (Intel Xeon).", "HSE06 band edges of a bulk crystal in our DFT code (8 atoms): 58 s on 16 vCPUs (AMD EPYC).", "r²SCAN+rVV10 relaxation of a slab in our DFT code, 5 runs (48 to 192 atoms): 178 to 9,948 s each on 16 vCPUs (AMD EPYC, Intel Xeon).", "r²SCAN+rVV10 single point of a slab in our DFT code, 2 runs (192 atoms): 1,020 to 1,211 s each on 60 vCPUs (AMD EPYC, Intel Xeon).", "r²SCAN+rVV10 relaxation of a slab in our DFT code, 2 runs (144 atoms): 343 to 380 s each on 16 vCPUs (Intel Xeon).", "r²SCAN+rVV10 single point of a slab in our DFT code, 2 runs (144 atoms): 154 to 167 s each on 16 vCPUs (AMD EPYC, Intel Xeon).", "r²SCAN+rVV10 single point of a slab in our DFT code (48 atoms): 164 s on 16 vCPUs (Intel Xeon)."]}